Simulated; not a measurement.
{"series": "The 180° wall on (11-20), the armchair inversion boundary, in AlN alloyed with Gd, in arrangement 1", "what_changes": "the share of its Al that is replaced", "about": "These values are gathered from the members' own records, and the series may have further members that aren't given here. A pair of members is compared in the methods that have both. The methods disagree on it if two put it in opposite orders, each by more than any stated margin, and it's otherwise too close to tell if one is within that margin. Signs are counted likewise. A percentage is null where the mean size is within the margin. Agreement between methods doesn't show that they're right.", "quantities": [{"quantity": "the wall's energy, in mJ/m²", "methods_and_checks": ["Plane-wave PAW DFT at 0 K in the DFT code. The structures are r²SCAN+rVV10's, and the other methods are single points on those, scaled to their own lattices. No directly measured wall energy was found to check these against."], "members": [{"member": "8.3%", "r²SCAN+rVV10": 247.0, "r²SCAN": 233.0, "PBEsol": 241.0, "LDA": 255.0, "HSE06": 234.0}, {"member": "16.7%", "r²SCAN+rVV10": 253.0, "r²SCAN": 242.0, "PBEsol": 239.0, "LDA": 253.0, "HSE06": 239.0}, {"member": "25.0%", "r²SCAN+rVV10": 242.0, "r²SCAN": 233.0, "PBEsol": 224.0, "LDA": 236.0, "HSE06": 228.0}, {"member": "33.3%", "r²SCAN+rVV10": 219.0, "r²SCAN": 213.0, "PBEsol": 196.0, "LDA": 205.0, "HSE06": 212.0}], "agreement": {"margin": 10.0, "all methods": {"on_each_member's_sign": {"agree": 4, "disagree": 0}, "on_each_pair's_order": {"agree": 3, "disagree": 0, "too_close_to_tell": 3}}, "r²SCAN against r²SCAN+rVV10": {"on_each_member's_sign": {"agree": 4, "disagree": 0}, "on_each_pair's_order": {"agree": 3, "disagree": 0, "too_close_to_tell": 3}, "mean_difference": -10.0, "mean_absolute_difference_as_percent_of_the_mean_size": 4.2, "mean_absolute_difference_in_changes_between_members_as_percent_of_their_mean_size": 24.3}, "PBEsol against r²SCAN+rVV10": {"on_each_member's_sign": {"agree": 4, "disagree": 0}, "on_each_pair's_order": {"agree": 4, "disagree": 0, "too_close_to_tell": 2}, "mean_difference": -15.2, "mean_absolute_difference_as_percent_of_the_mean_size": 6.3, "mean_absolute_difference_in_changes_between_members_as_percent_of_their_mean_size": 51.4}, "LDA against r²SCAN+rVV10": {"on_each_member's_sign": {"agree": 4, "disagree": 0}, "on_each_pair's_order": {"agree": 4, "disagree": 0, "too_close_to_tell": 2}, "mean_difference": -3.0, "mean_absolute_difference_as_percent_of_the_mean_size": 2.9, "mean_absolute_difference_in_changes_between_members_as_percent_of_their_mean_size": 67.3}, "HSE06 against r²SCAN+rVV10": {"on_each_member's_sign": {"agree": 4, "disagree": 0}, "on_each_pair's_order": {"agree": 4, "disagree": 0, "too_close_to_tell": 2}, "mean_difference": -12.0, "mean_absolute_difference_as_percent_of_the_mean_size": 5.0, "mean_absolute_difference_in_changes_between_members_as_percent_of_their_mean_size": 20.6}}}, {"quantity": "the mean barrier to one step of the wall, in mJ/m²", "methods_and_checks": ["Plane-wave PAW DFT at 0 K in the DFT code. The structures are r²SCAN+rVV10's, and the other methods are single points on those, scaled to their own lattices. These barriers are for a periodic cell, and none has been checked against a measurement. In AlN eight defects' effects on one changed by 100% of their mean size, on average, in a cell of twice the area. The wall was held flat, so that all the rows of atoms in one plane reverse together. A wall that moves row by row meets lower barriers."], "members": [{"member": "8.3%", "r²SCAN+rVV10": 277.0, "r²SCAN": 277.0, "PBEsol": 252.0, "LDA": 266.0, "HSE06": 273.0}, {"member": "16.7%", "note": "Band 2 didn't fully converge, and the largest force at its top is 0.02 eV/Å.", "r²SCAN+rVV10": 245.0, "r²SCAN": 244.0, "PBEsol": 221.0, "LDA": 233.0, "HSE06": 242.0}, {"member": "25.0%", "r²SCAN+rVV10": 182.0, "r²SCAN": 182.0, "PBEsol": 167.0, "LDA": 176.0, "HSE06": 182.0}, {"member": "33.3%", "r²SCAN+rVV10": 185.0, "r²SCAN": 184.0, "PBEsol": 163.0, "LDA": 174.0, "HSE06": 184.0}], "agreement": {"margin": 10.0, "all methods": {"on_each_member's_sign": {"agree": 4, "disagree": 0}, "on_each_pair's_order": {"agree": 5, "disagree": 0, "too_close_to_tell": 1}}, "r²SCAN against r²SCAN+rVV10": {"on_each_member's_sign": {"agree": 4, "disagree": 0}, "on_each_pair's_order": {"agree": 5, "disagree": 0, "too_close_to_tell": 1}, "mean_difference": -0.5, "mean_absolute_difference_as_percent_of_the_mean_size": 0.2, "mean_absolute_difference_in_changes_between_members_as_percent_of_their_mean_size": 1.2}, "PBEsol against r²SCAN+rVV10": {"on_each_member's_sign": {"agree": 4, "disagree": 0}, "on_each_pair's_order": {"agree": 5, "disagree": 0, "too_close_to_tell": 1}, "mean_difference": -21.5, "mean_absolute_difference_as_percent_of_the_mean_size": 9.7, "mean_absolute_difference_in_changes_between_members_as_percent_of_their_mean_size": 9.3}, "LDA against r²SCAN+rVV10": {"on_each_member's_sign": {"agree": 4, "disagree": 0}, "on_each_pair's_order": {"agree": 5, "disagree": 0, "too_close_to_tell": 1}, "mean_difference": -10.0, "mean_absolute_difference_as_percent_of_the_mean_size": 4.5, "mean_absolute_difference_in_changes_between_members_as_percent_of_their_mean_size": 5.2}, "HSE06 against r²SCAN+rVV10": {"on_each_member's_sign": {"agree": 4, "disagree": 0}, "on_each_pair's_order": {"agree": 5, "disagree": 0, "too_close_to_tell": 1}, "mean_difference": -2.0, "mean_absolute_difference_as_percent_of_the_mean_size": 0.9, "mean_absolute_difference_in_changes_between_members_as_percent_of_their_mean_size": 4.1}}}]}